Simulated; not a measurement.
{"series": "The 180° wall on (110), with the tetragonal pattern reversed and the polar layers in register, moving so that the threefold oxygens pass through the cations' plane, into the next tetrahedron along c, in HfO₂, on its own relaxed lattice, with a defect at (0, 0, 0) of the non-polar parent's cell, in a supercell of 216 sites", "what_changes": "the defect", "about": "These values are gathered from the members' own records, and the series may have further members that aren't given here. A pair of members is compared in the methods that have both. The methods disagree on it if two put it in opposite orders, each by more than any stated margin, and it's otherwise too close to tell if one is within that margin. Signs are counted likewise. A percentage is null where the mean size is within the margin. Agreement between methods doesn't show that they're right.", "quantities": [{"quantity": "the defect's binding energy to the wall, in eV", "methods_and_checks": ["Plane-wave PAW DFT at 0 K in the DFT code. The structures are r²SCAN+rVV10's, and the other methods are single points on those, scaled to their own lattices. No measured binding energy was found. In cells of 1.5 to 2.25 times the area, those of 54 cases in wurtzites changed on average by 7% of their mean size (one more took another form), three in PbTiO₃ by 27% and nine in HfO₂ by 23%."], "members": [{"member": "Al in place of Hf, with a charge of −1", "note": "The clean barrier in this cell is 20% above that of the same wall in its narrowest cell, for equal areas.", "r²SCAN+rVV10": 0.104, "r²SCAN": 0.107, "PBEsol": 0.082, "LDA": 0.087, "HSE06": 0.121}, {"member": "Gd in place of Hf, with a charge of −1", "note": "The clean barrier in this cell is 20% above that of the same wall in its narrowest cell, for equal areas.", "r²SCAN+rVV10": 0.057, "r²SCAN": 0.058, "PBEsol": 0.051, "LDA": 0.05, "HSE06": 0.058}, {"member": "La in place of Hf, with a charge of −1", "note": "The clean barrier in this cell is 20% above that of the same wall in its narrowest cell, for equal areas. At its lowest place the wall is partway through a step. Holding it there costs more for a larger area, so the binding depends on the defects' spacing.", "r²SCAN+rVV10": 0.173, "r²SCAN": 0.148, "PBEsol": 0.125, "LDA": 0.164, "HSE06": 0.13}, {"member": "Si in place of Hf, neutral", "note": "The clean barrier in this cell is 20% above that of the same wall in its narrowest cell, for equal areas. At its lowest place the wall is partway through a step. Holding it there costs more for a larger area, so the binding depends on the defects' spacing.", "r²SCAN+rVV10": 0.409, "r²SCAN": 0.421, "PBEsol": 0.345, "LDA": 0.359, "HSE06": 0.467}, {"member": "Y in place of Hf, with a charge of −1", "note": "The clean barrier in this cell is 20% above that of the same wall in its narrowest cell, for equal areas.", "r²SCAN+rVV10": 0.049, "r²SCAN": 0.05, "PBEsol": 0.044, "LDA": 0.043, "HSE06": 0.049}, {"member": "Zr in place of Hf, neutral", "note": "The clean barrier in this cell is 20% above that of the same wall in its narrowest cell, for equal areas.", "r²SCAN+rVV10": 0.001, "r²SCAN": 0.0, "PBEsol": 0.0, "LDA": 0.001, "HSE06": -0.002}], "agreement": {"margin": 0.02, "all methods": {"on_each_member's_sign": {"agree": 5, "disagree": 0, "too_close_to_tell": 1}, "on_each_pair's_order": {"agree": 13, "disagree": 0, "too_close_to_tell": 2}}, "r²SCAN against r²SCAN+rVV10": {"on_each_member's_sign": {"agree": 5, "disagree": 0, "too_close_to_tell": 1}, "on_each_pair's_order": {"agree": 14, "disagree": 0, "too_close_to_tell": 1}, "mean_difference": -0.0015, "mean_absolute_difference_as_percent_of_the_mean_size": 5.4, "mean_absolute_difference_in_changes_between_members_as_percent_of_their_mean_size": 8.0}, "PBEsol against r²SCAN+rVV10": {"on_each_member's_sign": {"agree": 5, "disagree": 0, "too_close_to_tell": 1}, "on_each_pair's_order": {"agree": 14, "disagree": 0, "too_close_to_tell": 1}, "mean_difference": -0.0243, "mean_absolute_difference_as_percent_of_the_mean_size": 18.4, "mean_absolute_difference_in_changes_between_members_as_percent_of_their_mean_size": 18.7}, "LDA against r²SCAN+rVV10": {"on_each_member's_sign": {"agree": 5, "disagree": 0, "too_close_to_tell": 1}, "on_each_pair's_order": {"agree": 14, "disagree": 0, "too_close_to_tell": 1}, "mean_difference": -0.0148, "mean_absolute_difference_as_percent_of_the_mean_size": 11.2, "mean_absolute_difference_in_changes_between_members_as_percent_of_their_mean_size": 11.6}, "HSE06 against r²SCAN+rVV10": {"on_each_member's_sign": {"agree": 5, "disagree": 0, "too_close_to_tell": 1}, "on_each_pair's_order": {"agree": 13, "disagree": 0, "too_close_to_tell": 2}, "mean_difference": 0.005, "mean_absolute_difference_as_percent_of_the_mean_size": 15.4, "mean_absolute_difference_in_changes_between_members_as_percent_of_their_mean_size": 23.0}}}, {"quantity": "the barrier of the step through the defect, as the mean of its two directions, less the clean wall's, in eV", "methods_and_checks": ["Plane-wave PAW DFT at 0 K in the DFT code. The structures are r²SCAN+rVV10's, and the other methods are single points on those, scaled to their own lattices. These barriers are for a periodic cell, and none has been checked against a measurement. In AlN eight defects' effects on one changed by 100% of their mean size, on average, in a cell of twice the area."], "members": [{"member": "Al in place of Hf, with a charge of −1", "note": "The clean barrier in this cell is 20% above that of the same wall in its narrowest cell, for equal areas. Band 2 has more humps than its images resolve, so a lower form or path may have been missed.", "r²SCAN+rVV10": 0.1, "r²SCAN": 0.131, "PBEsol": 0.055, "LDA": 0.032, "HSE06": 0.148}, {"member": "Zr in place of Hf, neutral", "note": "The clean barrier in this cell is 20% above that of the same wall in its narrowest cell, for equal areas.", "r²SCAN+rVV10": -0.022, "r²SCAN": -0.02, "PBEsol": -0.017, "LDA": -0.019, "HSE06": -0.016}], "agreement": {"margin": 0.02, "all methods": {"on_each_member's_sign": {"agree": 1, "disagree": 0, "too_close_to_tell": 1}, "on_each_pair's_order": {"agree": 1, "disagree": 0}}, "r²SCAN against r²SCAN+rVV10": {"on_each_member's_sign": {"agree": 1, "disagree": 0, "too_close_to_tell": 1}, "on_each_pair's_order": {"agree": 1, "disagree": 0}, "mean_difference": 0.0165, "mean_absolute_difference_as_percent_of_the_mean_size": 27.0, "mean_absolute_difference_in_changes_between_members_as_percent_of_their_mean_size": 23.8}, "PBEsol against r²SCAN+rVV10": {"on_each_member's_sign": {"agree": 1, "disagree": 0, "too_close_to_tell": 1}, "on_each_pair's_order": {"agree": 1, "disagree": 0}, "mean_difference": -0.02, "mean_absolute_difference_as_percent_of_the_mean_size": 41.0, "mean_absolute_difference_in_changes_between_members_as_percent_of_their_mean_size": 41.0}, "LDA against r²SCAN+rVV10": {"on_each_member's_sign": {"agree": 1, "disagree": 0, "too_close_to_tell": 1}, "on_each_pair's_order": {"agree": 1, "disagree": 0}, "mean_difference": -0.0325, "mean_absolute_difference_as_percent_of_the_mean_size": 58.2, "mean_absolute_difference_in_changes_between_members_as_percent_of_their_mean_size": 58.2}, "HSE06 against r²SCAN+rVV10": {"on_each_member's_sign": {"agree": 1, "disagree": 0, "too_close_to_tell": 1}, "on_each_pair's_order": {"agree": 1, "disagree": 0}, "mean_difference": 0.027, "mean_absolute_difference_as_percent_of_the_mean_size": 44.3, "mean_absolute_difference_in_changes_between_members_as_percent_of_their_mean_size": 34.4}}}, {"quantity": "the highest climb to pass the defect, in the harder direction, less the clean wall's barrier, in eV", "methods_and_checks": ["Plane-wave PAW DFT at 0 K in the DFT code. The structures are r²SCAN+rVV10's, and the other methods are single points on those, scaled to their own lattices. These barriers are for a periodic cell, and none has been checked against a measurement. In AlN eight defects' effects on one changed by 100% of their mean size, on average, in a cell of twice the area."], "members": [{"member": "Al in place of Hf, with a charge of −1", "note": "The clean barrier in this cell is 20% above that of the same wall in its narrowest cell, for equal areas. Band 2 has more humps than its images resolve, so a lower form or path may have been missed.", "r²SCAN+rVV10": 0.184, "r²SCAN": 0.22, "PBEsol": 0.171, "LDA": 0.169, "HSE06": 0.239}, {"member": "Gd in place of Hf, with a charge of −1", "note": "The clean barrier in this cell is 20% above that of the same wall in its narrowest cell, for equal areas.", "r²SCAN+rVV10": 0.117, "r²SCAN": 0.142, "PBEsol": 0.117, "LDA": 0.098, "HSE06": 0.154}, {"member": "La in place of Hf, with a charge of −1", "note": "The clean barrier in this cell is 20% above that of the same wall in its narrowest cell, for equal areas. At its lowest place the wall is partway through a step. Holding it there costs more for a larger area, so the binding depends on the defects' spacing.", "r²SCAN+rVV10": 0.26, "r²SCAN": 0.269, "PBEsol": 0.223, "LDA": 0.235, "HSE06": 0.267}, {"member": "Si in place of Hf, neutral", "note": "The clean barrier in this cell is 20% above that of the same wall in its narrowest cell, for equal areas. At its lowest place the wall is partway through a step. Holding it there costs more for a larger area, so the binding depends on the defects' spacing.", "r²SCAN+rVV10": 0.76, "r²SCAN": 0.828, "PBEsol": 0.649, "LDA": 0.608, "HSE06": 0.891}, {"member": "Y in place of Hf, with a charge of −1", "note": "The clean barrier in this cell is 20% above that of the same wall in its narrowest cell, for equal areas.", "r²SCAN+rVV10": 0.104, "r²SCAN": 0.124, "PBEsol": 0.103, "LDA": 0.088, "HSE06": 0.13}, {"member": "Zr in place of Hf, neutral", "note": "The clean barrier in this cell is 20% above that of the same wall in its narrowest cell, for equal areas.", "r²SCAN+rVV10": 0.004, "r²SCAN": 0.004, "PBEsol": 0.003, "LDA": 0.004, "HSE06": 0.004}], "agreement": {"margin": 0.02, "all methods": {"on_each_member's_sign": {"agree": 5, "disagree": 0, "too_close_to_tell": 1}, "on_each_pair's_order": {"agree": 14, "disagree": 0, "too_close_to_tell": 1}}, "r²SCAN against r²SCAN+rVV10": {"on_each_member's_sign": {"agree": 5, "disagree": 0, "too_close_to_tell": 1}, "on_each_pair's_order": {"agree": 14, "disagree": 0, "too_close_to_tell": 1}, "mean_difference": 0.0263, "mean_absolute_difference_as_percent_of_the_mean_size": 11.1, "mean_absolute_difference_in_changes_between_members_as_percent_of_their_mean_size": 9.9}, "PBEsol against r²SCAN+rVV10": {"on_each_member's_sign": {"agree": 5, "disagree": 0, "too_close_to_tell": 1}, "on_each_pair's_order": {"agree": 14, "disagree": 0, "too_close_to_tell": 1}, "mean_difference": -0.0272, "mean_absolute_difference_as_percent_of_the_mean_size": 11.4, "mean_absolute_difference_in_changes_between_members_as_percent_of_their_mean_size": 15.6}, "LDA against r²SCAN+rVV10": {"on_each_member's_sign": {"agree": 5, "disagree": 0, "too_close_to_tell": 1}, "on_each_pair's_order": {"agree": 14, "disagree": 0, "too_close_to_tell": 1}, "mean_difference": -0.0378, "mean_absolute_difference_as_percent_of_the_mean_size": 15.9, "mean_absolute_difference_in_changes_between_members_as_percent_of_their_mean_size": 18.4}, "HSE06 against r²SCAN+rVV10": {"on_each_member's_sign": {"agree": 5, "disagree": 0, "too_close_to_tell": 1}, "on_each_pair's_order": {"agree": 14, "disagree": 0, "too_close_to_tell": 1}, "mean_difference": 0.0427, "mean_absolute_difference_as_percent_of_the_mean_size": 17.9, "mean_absolute_difference_in_changes_between_members_as_percent_of_their_mean_size": 18.8}}}]}